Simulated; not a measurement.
{"material": "Pm-3n V₃Sn(110) on Pm-3m SrTiO₃(110)", "family": "metals on semiconductors and insulators", "design": {"substrate": "SrTiO3", "film": "V3Sn", "fit": 1}, "method": "One abrupt interface between two stoichiometric slabs in vacuum, at 0 K, with the film strained to the substrate. Indices are on the axes of each space group's standard setting. Each crystal was relaxed beforehand in r²SCAN+rVV10 in VASP. The learned potential PET-MAD ranked its faces and endings, and with D3 chose the arrangement, and but for magnetic metals and some other magnets set the film's thinning and inner displacements and each slab's far face, which DFT holds as they are. r²SCAN+rVV10 in our DFT code (PAW, 480 eV, dipole correction) relaxed up to 6 Å on each side of the interface, and the same atoms of each slab alone, for up to three pairs of endings. The values are those of the pair with the highest work of separation less the cost of its two cuts, which is the potential's less what the bare slabs gain in DFT. Band edges are those of the unstrained bulk crystals in HSE06, plus any spin–orbit shift from r²SCAN in VASP, lined up by the atoms' potentials in each slab's middle, and followed to the interface along any field there.", "check_against_measurements": {"summary": "The barriers were compared with published measurements on 249 pairs, whatever face was measured and with a pair's two barriers related by its measured gap, and were 0.45 eV off for electrons and 0.53 for holes (root mean square), with the largest misses on wide gaps. Their differences between two substrates under one metal beat predicting none, though for electrons only narrowly without the gaps of over 5 eV, but those between two metals on one substrate didn't: they were 0.44 eV off against 0.38, though 70% of those measured at 0.2 eV or more had the right sign. The works were compared with those of 62 pairs, mostly from liquid drops on ceramics or glass and then raised by 28% (the median by which the solid metals' calculated surface energies exceed their liquids' measured surface tensions), and were 0.76 J/m² too high on average, most of all on nitrides, SiC and diamond, and their differences were worse than predicting none (1.04 against 0.54 J/m²). The dipole is unchecked. Where two metals' barriers were calculated to differ by 0.65 eV or more, the measured difference was typically a third of that, so a ranking of metals is the calculation's, and may not hold in real contacts. The 25 electron barriers that were calculated at 0.6 eV or less, with 1.5 eV or more for holes, were 0.5 eV too low on average. About a fifth of the library was added after this comparison: most of its magnets, ordered alloys and semimetals, every crystal of over 24 atoms, and those with Pr, Nd or a noble gas. Eleven electron barriers with those metals, seven of them Cr's, were then 0.77 eV off, or 0.43 without Cr on BN, which was 2.2 eV too low. Three more were stopped unfinished.", "properties": {"electron barrier": {"bar": "missed, with an error in a change of substrate of 0.63 eV, against a bar of 0.40 and 1.31 for predicting no change", "least_change_taken_as_resolved": "0.65 eV"}, "hole barrier": {"bar": "missed, with an error in a change of substrate of 0.80 eV, against a bar of 0.40 and 1.71 for predicting no change", "least_change_taken_as_resolved": "0.8 eV"}}, "failed": {"a barrier's change between two metals on one substrate": "an error of 0.44 eV, against a bar of 0.40 and 0.38 for predicting no change", "work of separation": "an error in a change of 1.04 J/m², against a bar of 0.45 and 0.54 for predicting no change"}}, "known_limit": "Against measurements of liquid metals on crystals with a gap, this method's works of separation did worse than predicting no change. They are those of ideal, clean faces, and can be many times the measured ones, above all on diamond, SiC and nitrides.", "warnings": ["Nothing tests how far the two crystals would react in time, or whether this interface could be grown. Other faces, endings or oxygen contents can give very different values."], "caution": "Some of these results are doubtful; see the notes after them.", "substrate": {"formula": "SrTiO3", "space_group": "Pm-3m", "lattice_lengths_A": [3.902, 3.902, 3.902], "face": "(110)", "cells_in_the_ending": 1, "outer_planes_before_relaxing": "O, SrTiO at 1.4 Å, O₂ at 2.8 Å (the cut goes through a plane of O₂, and leaves it partly filled, with O)", "on_the_relaxed_bare_face": "each element's outermost atom lies at a depth of 0.0 Å for O, 1.0 Å for Ti and 1.0 Å for Sr", "hse06_gap_eV": 3.34, "r2scan_rvv10_gap_without_spin_orbit_coupling_eV": 2.27, "spin_orbit_coupling_included": true, "bare_ionisation_energy_eV": 7.16, "bare_electron_affinity_eV": 3.82}, "film": {"formula": "V3Sn", "space_group": "Pm-3n", "lattice_lengths_A": [4.928, 4.928, 4.928], "face": "(110)", "cells_in_the_ending": 1, "outer_planes_before_relaxing": "V₂, V₂ at 0.9 Å, V₂ at 1.7 Å, Sn₂ at 2.6 Å", "on_the_relaxed_bare_face": "each element's outermost atom lies at a depth of 0.0 Å for V and 2.6 Å for Sn", "note": "The lattice lengths are the unstrained crystal's, and the bare levels the strained film's.", "bare_work_function_eV": 3.83}, "fit": "2 cells of V₃Sn(110) on 3 of SrTiO₃(110), with [1-10] along [1-11], in 64.6 Å² and 169 atoms; the film is strained by −3.0% and −3.0% in the plane and +3.8% along its normal", "values": {"electron_barrier_eV": 0.09, "hole_barrier_eV": 3.25, "work_of_separation_J_per_m2": 2.62, "shortest_distance_across_A": 1.84, "interface_dipole_eV": -0.08}, "standard_errors": {"electron_barrier_eV": 0.2, "hole_barrier_eV": 0.2, "interface_dipole_eV": 0.2}, "definitions": {"electron_barrier_eV": "The substrate's conduction edge less the Fermi level.", "hole_barrier_eV": "The Fermi level less the substrate's valence edge.", "work_of_separation_J_per_m2": "The energy to part the interface into two relaxed slabs, with the film still strained.", "shortest_distance_across_A": "The shortest distance between an atom of the substrate and one of the film.", "interface_dipole_eV": "How far joining raises the film's levels against the substrate's, from where a common vacuum level puts them.", "standard_errors": "Rough allowances for tied endings, a field in a slab, charge in r²SCAN's bands or a semimetal's gap on the k-mesh. They aren't statistical, and leave out the method's own error."}, "search": ["the learned potential PET-MAD, with D3's dispersion, relaxed 32 placings of 3 pairs of endings, and has a work of separation of 2.85 J/m² for this one", "SrTiO₃ ends, before relaxing and in one cell of its face, in O, SrTiO at 1.4 Å, O₂ at 2.8 Å (the cut goes through a plane of O₂, and leaves it partly filled, with O)", "V₃Sn ends, before relaxing and in one cell of its face, in V₂, V₂ at 0.9 Å, V₂ at 1.7 Å, Sn₂ at 2.6 Å"], "other_endings": ["in the same DFT with V₃Sn ending in Sn, V₂ at 0.9 Å, V₂ at 1.7 Å, V₂ at 2.6 Å (the cut goes through a plane of Sn₂, and leaves it partly filled, with Sn), which ranks 1.09 J/m² behind: electron barrier 0.11 eV, hole barrier 3.22 eV, dipole +0.78 eV and work of separation 1.55 J/m², with a bare work function of 4.72 eV for V₃Sn and V–O nearest across (its joined cell's furthest atom, of O, moved 2.48 Å; less sure, for charge in r²SCAN's own bands and a rearranged joined cell)"], "bonding": "shortest distance across 1.84 Å (V–O, the film's atom first); contacts within 1.17 times their covalent radii and 0.7 Å of both atoms' shortest: V–O 15.5 per nm² at 1.84–2.15 Å, V–Ti 3.1 per nm² at 2.50–2.54 Å, V–Sr 1.5 per nm² at 3.60 Å", "structure": {"cell_A": [[3.902, 5.518, 0.0], [-7.804, 5.518, 0.0], [0.0, 0.0, 48.0]], "symbols": "O Sr Ti O O O Sr Ti O O O Sr Ti O O O Sr Ti O O O Sr Ti O O O Sr Ti O O O Sr Ti O O O Sr Ti O O O Sr Ti O O O Sr Ti O O O Sr Ti O O O Sr Ti O O O Sr Ti O O O Sr Ti O O O Sr Ti O O O Sr Ti O O O Sr Ti O O O Sr Ti O O O Sr Ti O O O Sr Ti O O O Sr Ti O O Sn Sn V V V V V V Sn Sn V V V V V V Sn Sn V V V V V V Sn Sn V V V V V V Sn Sn V V V V V V Sn Sn V V V V V V Sn Sn V V V V V V Sn Sn V V V V V V", "substrate_atoms": 105, "positions_from_the_learned_potential_A": [[-5.85, 4.44, 7.33], [-3.9, 5.59, 8.41], [-1.95, 8.55, 8.36], [-3.9, 8.12, 8.23], [-1.95, 6.72, 9.65], [-1.95, 9.48, 9.91], [-3.9, 8.31, 11.18], [-1.95, 5.58, 11.13], [-3.9, 5.5, 11.14], [-5.85, 4.14, 12.53], [-1.95, 6.9, 12.53], [-3.9, 5.52, 13.91], [-1.95, 8.28, 13.91], [-3.9, 8.28, 13.91], [-1.95, 6.9, 15.29], [-5.85, 4.14, 15.29], [-3.9, 8.28, 16.67], [-1.95, 5.52, 16.67], [-3.9, 5.52, 16.67], [-5.85, 4.14, 18.04], [-1.95, 6.9, 18.04], [-3.9, 5.52, 19.42], [-1.95, 8.28, 19.42], [-3.9, 8.28, 19.42], [-1.92, 6.95, 20.89], [-5.86, 4.21, 20.78], [-3.91, 8.28, 22.11], [-1.95, 5.5, 22.17], [-3.89, 5.63, 22.18], [-5.69, 4.03, 23.45], [-1.83, 6.8, 23.76], [-3.87, 5.4, 24.87], [-2.08, 8.29, 24.84], [-3.91, 8.3, 24.83], [-5.94, 4.42, 26.04], [1.95, 4.44, 7.33], [0.0, 0.07, 8.41], [1.95, 3.03, 8.36], [0.0, 2.6, 8.23], [-5.85, 6.72, 9.65], [1.95, 3.96, 9.91], [0.0, 2.79, 11.18], [-5.85, 5.58, 11.13], [-3.9, 11.02, 11.14], [1.95, 4.14, 12.53], [-5.85, 6.9, 12.53], [0.0, 0.0, 13.91], [1.95, 2.76, 13.91], [0.0, 2.76, 13.91], [-5.85, 6.9, 15.29], [1.95, 4.14, 15.29], [0.0, 2.76, 16.67], [-5.85, 5.52, 16.67], [0.0, 0.0, 16.67], [1.95, 4.14, 18.04], [-5.85, 6.9, 18.04], [0.0, 0.0, 19.42], [1.95, 2.76, 19.42], [0.0, 2.76, 19.42], [-5.87, 6.96, 20.9], [1.97, 4.15, 20.84], [0.01, 2.76, 22.12], [-5.83, 5.51, 22.17], [0.0, 0.02, 22.27], [1.94, 4.14, 23.66], [-5.81, 6.75, 23.8], [-3.91, 10.99, 24.76], [-5.84, 8.22, 24.99], [-0.01, 2.61, 24.74], [1.49, 4.04, 26.52], [-1.95, 4.44, 7.33], [0.0, 5.59, 8.41], [-1.95, 3.03, 8.36], [0.0, 8.12, 8.23], [1.95, 6.72, 9.65], [-1.95, 3.96, 9.91], [-3.9, 2.79, 11.18], [1.95, 5.58, 11.13], [0.0, 5.5, 11.14], [-1.95, 4.14, 12.53], [-1.95, 1.38, 12.53], [0.0, 5.52, 13.91], [-1.95, 2.76, 13.91], [-3.9, 2.76, 13.91], [-1.95, 1.38, 15.29], [-1.95, 4.14, 15.29], [-3.9, 2.76, 16.67], [1.95, 5.52, 16.67], [0.0, 5.52, 16.67], [-1.95, 4.14, 18.04], [-1.95, 1.38, 18.04], [0.0, 5.52, 19.42], [-1.95, 2.76, 19.42], [-3.9, 2.76, 19.42], [-1.95, 1.4, 20.88], [-1.98, 4.16, 20.83], [0.01, 8.26, 22.09], [1.92, 5.48, 22.19], [-0.02, 5.45, 22.2], [-2.09, 4.12, 23.6], [1.76, 6.85, 23.7], [-0.01, 5.53, 24.92], [-1.8, 2.72, 24.87], [-3.88, 2.82, 25.61], [-1.56, 4.32, 26.49], [-3.92, 9.04, 40.67], [-0.06, 2.1, 40.67], [1.48, 4.26, 39.64], [-5.45, 6.89, 39.64], [-0.04, 0.06, 38.76], [-1.99, 1.43, 38.76], [0.46, 2.84, 38.02], [-4.45, 8.31, 38.02], [-5.89, 6.27, 37.01], [1.91, 4.88, 37.0], [-0.52, 1.46, 36.07], [-3.47, 9.7, 36.07], [1.91, 2.81, 35.23], [-0.04, 4.19, 35.23], [2.38, 5.55, 34.4], [-6.36, 5.6, 34.4], [-3.94, 9.03, 33.43], [-0.04, 2.13, 33.43], [1.43, 4.2, 32.51], [-5.4, 6.96, 32.53], [-0.04, 0.05, 31.65], [-2.0, 1.43, 31.66], [0.36, 2.77, 30.81], [-4.35, 8.4, 30.81], [-5.85, 6.34, 29.95], [1.87, 4.84, 29.91], [-0.46, 1.43, 28.8], [-3.47, 9.82, 28.92], [1.98, 2.82, 28.01], [-0.12, 4.07, 27.94], [2.08, 5.72, 27.41], [-6.04, 5.63, 27.41], [-0.02, 6.29, 40.67], [-3.96, 4.86, 40.67], [-2.43, 7.02, 39.64], [-1.55, 4.13, 39.64], [-3.95, 2.82, 38.76], [-5.89, 4.19, 38.76], [-3.44, 5.6, 38.02], [-0.55, 5.55, 38.02], [-1.99, 3.51, 37.01], [-1.99, 7.64, 37.0], [-4.42, 4.22, 36.07], [0.43, 6.94, 36.07], [-1.99, 5.57, 35.23], [-3.95, 6.95, 35.23], [-1.52, 8.31, 34.4], [-2.46, 2.84, 34.4], [-0.04, 6.27, 33.43], [-3.94, 4.88, 33.43], [-2.46, 6.99, 32.46], [-1.52, 4.17, 32.46], [-3.94, 2.81, 31.66], [-5.9, 4.2, 31.65], [-3.42, 5.58, 30.82], [-0.56, 5.57, 30.81], [-2.03, 3.46, 29.82], [-1.96, 7.68, 29.81], [-4.42, 4.3, 28.86], [0.4, 6.8, 28.81], [-2.01, 5.57, 27.99], [-3.96, 7.14, 28.07], [-1.33, 8.47, 27.23], [-2.67, 2.83, 27.24]], "relaxed_positions_A": [[-5.85, 4.44, 7.33], [-3.9, 5.59, 8.41], [-1.95, 8.55, 8.36], [-3.9, 8.12, 8.23], [-1.95, 6.72, 9.65], [-1.95, 9.48, 9.91], [-3.9, 8.31, 11.18], [-1.95, 5.58, 11.13], [-3.9, 5.5, 11.14], [-5.85, 4.14, 12.53], [-1.95, 6.9, 12.53], [-3.9, 5.52, 13.91], [-1.95, 8.28, 13.91], [-3.9, 8.28, 13.91], [-1.95, 6.9, 15.29], [-5.85, 4.14, 15.29], [-3.9, 8.28, 16.67], [-1.95, 5.52, 16.67], [-3.9, 5.52, 16.67], [-5.85, 4.14, 18.04], [-1.95, 6.9, 18.04], [-3.9, 5.52, 19.42], [-1.95, 8.28, 19.42], [-3.9, 8.28, 19.42], [-1.92, 6.95, 20.89], [-5.86, 4.21, 20.78], [-3.9, 8.29, 22.1], [-1.96, 5.52, 22.18], [-3.89, 5.64, 22.16], [-5.64, 4.05, 23.46], [-1.84, 6.82, 23.74], [-3.89, 5.47, 24.89], [-2.05, 8.33, 24.84], [-3.91, 8.32, 24.78], [-5.97, 4.4, 26.07], [1.95, 4.44, 7.33], [0.0, 0.07, 8.41], [1.95, 3.03, 8.36], [0.0, 2.6, 8.23], [-5.85, 6.72, 9.65], [1.95, 3.96, 9.91], [0.0, 2.79, 11.18], [-5.85, 5.58, 11.13], [-3.9, 11.02, 11.14], [1.95, 4.14, 12.53], [-5.85, 6.9, 12.53], [0.0, 0.0, 13.91], [1.95, 2.76, 13.91], [0.0, 2.76, 13.91], [-5.85, 6.9, 15.29], [1.95, 4.14, 15.29], [0.0, 2.76, 16.67], [-5.85, 5.52, 16.67], [0.0, 0.0, 16.67], [1.95, 4.14, 18.04], [-5.85, 6.9, 18.04], [0.0, 0.0, 19.42], [1.95, 2.76, 19.42], [0.0, 2.76, 19.42], [-5.89, 6.97, 20.9], [1.97, 4.15, 20.84], [-0.0, 2.76, 22.12], [-5.82, 5.52, 22.16], [-0.0, 0.0, 22.27], [1.92, 4.16, 23.67], [-5.83, 6.76, 23.79], [-3.93, 11.03, 24.76], [-5.86, 8.28, 24.92], [-0.01, 2.61, 24.74], [1.5, 4.0, 26.52], [-1.95, 4.44, 7.33], [0.0, 5.59, 8.41], [-1.95, 3.03, 8.36], [0.0, 8.12, 8.23], [1.95, 6.72, 9.65], [-1.95, 3.96, 9.91], [-3.9, 2.79, 11.18], [1.95, 5.58, 11.13], [0.0, 5.5, 11.14], [-1.95, 4.14, 12.53], [-1.95, 1.38, 12.53], [0.0, 5.52, 13.91], [-1.95, 2.76, 13.91], [-3.9, 2.76, 13.91], [-1.95, 1.38, 15.29], [-1.95, 4.14, 15.29], [-3.9, 2.76, 16.67], [1.95, 5.52, 16.67], [0.0, 5.52, 16.67], [-1.95, 4.14, 18.04], [-1.95, 1.38, 18.04], [0.0, 5.52, 19.42], [-1.95, 2.76, 19.42], [-3.9, 2.76, 19.42], [-1.95, 1.4, 20.88], [-1.98, 4.15, 20.84], [0.02, 8.27, 22.09], [1.92, 5.51, 22.17], [-0.02, 5.44, 22.2], [-2.14, 4.15, 23.64], [1.77, 6.87, 23.68], [-0.03, 5.55, 24.93], [-1.83, 2.75, 24.89], [-3.94, 2.76, 25.64], [-1.52, 4.24, 26.52], [-3.9, 9.01, 40.77], [-0.04, 2.07, 40.77], [1.5, 4.23, 39.74], [-5.43, 6.86, 39.75], [-0.02, 0.03, 38.86], [-1.97, 1.4, 38.86], [0.48, 2.81, 38.13], [-4.43, 8.28, 38.13], [-5.87, 6.24, 37.11], [1.93, 4.85, 37.1], [-0.5, 1.43, 36.18], [-3.45, 9.67, 36.18], [1.93, 2.78, 35.33], [-0.02, 4.16, 35.34], [2.4, 5.52, 34.5], [-6.34, 5.57, 34.5], [-3.92, 8.99, 33.53], [-0.02, 2.1, 33.53], [1.46, 4.18, 32.58], [-5.4, 6.92, 32.61], [-0.03, 0.03, 31.74], [-1.97, 1.39, 31.71], [0.37, 2.73, 30.9], [-4.3, 8.36, 30.89], [-5.82, 6.32, 30.02], [1.87, 4.77, 29.97], [-0.45, 1.37, 28.93], [-3.45, 9.76, 29.04], [2.04, 2.8, 28.02], [-0.08, 4.03, 27.98], [2.07, 5.66, 27.48], [-6.02, 5.55, 27.51], [0.0, 6.26, 40.77], [-3.94, 4.83, 40.77], [-2.4, 6.99, 39.74], [-1.53, 4.1, 39.75], [-3.93, 2.79, 38.86], [-5.87, 4.16, 38.86], [-3.42, 5.57, 38.13], [-0.53, 5.52, 38.13], [-1.97, 3.48, 37.11], [-1.97, 7.61, 37.1], [-4.4, 4.19, 36.18], [0.45, 6.91, 36.18], [-1.97, 5.54, 35.33], [-3.92, 6.92, 35.34], [-1.5, 8.28, 34.5], [-2.44, 2.81, 34.5], [-0.02, 6.24, 33.53], [-3.92, 4.85, 33.53], [-2.44, 6.95, 32.54], [-1.5, 4.14, 32.51], [-3.91, 2.78, 31.74], [-5.87, 4.16, 31.72], [-3.4, 5.54, 30.9], [-0.54, 5.53, 30.89], [-2.01, 3.42, 29.87], [-1.92, 7.63, 29.89], [-4.42, 4.26, 28.93], [0.44, 6.78, 28.88], [-2.02, 5.49, 28.05], [-3.89, 7.02, 28.13], [-1.39, 8.44, 27.29], [-2.65, 2.72, 27.25]], "largest_force_eV_per_A": 0.071}, "notes_on_the_results": {"warnings": ["SrTiO₃'s bare levels, and so the dipole, are those of its partly filled plane, and may be far from a real surface's. So may the line-up, where the crystals hardly bond.", "The Fermi level has reached r²SCAN's own conduction band, whose carriers hold it back, so the barriers are less sure. The edges are read just behind the relaxed atoms."]}, "run_times": ["structure search with the learned potential PET-MAD and D3 (169 atoms): 524 s on 16 vCPUs (AMD EPYC).", "r²SCAN+rVV10 potentials and edges of a bulk crystal in our DFT code (5 atoms): 4 s on 16 vCPUs (AMD EPYC).", "HSE06 band edges of a bulk crystal in our DFT code (5 atoms): 5 s on 16 vCPUs (Intel Xeon).", "r²SCAN+rVV10 relaxation of a slab in our DFT code, 5 runs (64 to 169 atoms): 102 to 1,797 s each on 16 vCPUs (AMD EPYC, Intel Xeon).", "r²SCAN+rVV10 single point of a slab in our DFT code, 2 runs (169 atoms): 327 to 406 s each on 60 vCPUs (Intel Xeon).", "r²SCAN+rVV10 single point of a slab in our DFT code, 3 runs (64 to 105 atoms): 90 to 140 s each on 16 vCPUs (AMD EPYC)."]}